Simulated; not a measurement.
{"material": "amorphous Sb₂₂Se₇₈", "family": "chalcogenide glasses", "design": {"Ge": 0, "As": 0, "Sb": 22, "Si": 0, "Ga": 0, "chalcogens": {"Se": 100}}, "nominal_atomic_percent": {"Sb": 22, "Se": 78.0}, "method": "One small cell of this glass. Two learned potentials were used, both NEPs fitted to r²SCAN-D3. The second is the first, fitted further with 1,739 structures of Sb with S, Se or Te. The second quenched this cell from the melt, at the density of its own larger glasses. The first's quench, which is also among the runs, only gave the glass's own record its density. r²SCAN-D3 in the DFT code relaxed the atoms without spin, with the volume held, and HSE06 was run on the result. A gap lies between a cell's highest filled and lowest empty levels at Γ. The gap without tail states leaves about four orbitals per hundred atoms out of each band. The formation energy is from the elements' crystals, with no correction. The quench is many orders of magnitude faster than any real melt's, and the glass has no hydrogen or pores, so a deposited film may be denser or lighter. This composition may crystallise or unmix when it is really melted. The potentials' structures are approximate, which can leave the gaps a little too narrow, and the second's haven't been compared with measurements. No glass with Sb and without Ge was compared with measurements.", "check_against_measurements": "None of these values has been checked against measurements.", "atoms_in_the_cell": {"Sb": 18, "Se": 64}, "shows_crystalline_order": false, "formation_energy_ev_per_atom": -0.054, "r2scan_gap_ev": null, "r2scan_gap_without_tail_states_ev": 1.425, "hse06_gap_ev": null, "hse06_gap_without_tail_states_ev": 1.897, "relaxation": {"converged": true, "largest_force_left_ev_per_angstrom": 0.045}, "structure_from_the_learned_potential": {"cubic_cell_side_angstrom": 13.698, "positions_angstrom": {"Sb": [[6.214, 6.062, 0.846], [3.521, 12.309, 8.072], [7.426, 2.494, 1.528], [1.242, 0.015, 11.623], [13.088, 8.735, 5.369], [2.963, 2.931, 6.679], [2.948, 9.566, 3.723], [13.045, 0.911, 7.608], [6.779, 1.716, 5.383], [0.925, 12.83, 2.556], [3.703, 0.713, 0.867], [13.061, 4.769, 10.095], [10.186, 3.741, 6.852], [1.379, 9.596, 10.178], [5.992, 2.764, 11.545], [0.585, 4.097, 0.003], [10.536, 0.065, 4.691], [9.876, 5.904, 0.383]], "Se": [[5.924, 10.013, 1.282], [2.061, 5.888, 1.244], [8.582, 8.787, 7.553], [1.808, 1.603, 2.404], [5.557, 11.382, 13.08], [9.87, 2.605, 4.448], [7.81, 5.237, 12.628], [0.874, 9.106, 12.725], [6.442, 5.004, 6.747], [12.958, 5.937, 12.445], [0.416, 9.408, 3.059], [7.76, 9.056, 11.385], [6.058, 4.111, 4.598], [2.906, 1.899, 12.369], [13.189, 7.134, 8.814], [3.676, 8.087, 7.54], [13.625, 11.846, 7.652], [2.08, 6.567, 6.713], [4.287, 0.924, 5.728], [10.787, 13.299, 2.059], [2.167, 4.688, 10.369], [10.364, 0.406, 7.925], [3.161, 6.176, 4.633], [4.82, 4.066, 8.166], [13.058, 11.265, 9.834], [9.21, 11.565, 1.886], [2.392, 10.032, 7.068], [5.179, 0.786, 9.926], [10.201, 10.413, 7.117], [3.176, 12.16, 3.678], [5.081, 6.576, 11.17], [1.917, 1.623, 8.663], [7.028, 12.26, 6.523], [7.103, 1.009, 13.1], [5.763, 8.654, 10.2], [5.891, 11.18, 8.26], [12.768, 0.932, 12.879], [2.73, 6.698, 11.434], [7.565, 11.347, 11.908], [12.155, 6.373, 4.619], [12.757, 3.634, 7.108], [11.711, 1.79, 10.966], [10.653, 3.419, 0.62], [8.28, 6.069, 2.447], [3.17, 11.526, 10.553], [6.651, 0.524, 3.051], [10.874, 10.068, 4.873], [5.119, 3.691, 1.268], [2.108, 12.356, 0.141], [10.472, 13.629, 10.209], [13.061, 0.596, 4.987], [11.031, 7.598, 9.654], [8.073, 2.946, 9.935], [7.281, 0.963, 8.872], [7.122, 8.61, 5.721], [6.883, 10.726, 4.74], [10.495, 9.608, 1.737], [10.166, 6.205, 5.823], [3.831, 8.944, 1.291], [12.976, 10.738, 13.17], [1.351, 5.281, 3.411], [10.94, 9.533, 13.116], [12.539, 3.901, 1.954], [10.263, 5.417, 9.998]]}}, "structure_relaxed_by_dft": {"cubic_cell_side_angstrom": 13.698, "positions_angstrom": {"Sb": [[6.325, 6.346, 0.499], [2.777, 12.246, 7.435], [7.375, 2.958, 1.83], [1.376, 13.358, 11.419], [12.733, 8.477, 4.911], [2.946, 3.215, 7.216], [2.623, 9.524, 3.682], [13.004, 1.318, 7.584], [6.269, 1.705, 5.52], [0.992, 13.06, 2.355], [4.081, 0.123, 0.658], [13.092, 4.814, 10.185], [10.486, 4.017, 6.882], [1.379, 9.418, 9.944], [6.592, 2.728, 11.691], [0.773, 4.398, 0.28], [10.896, 0.14, 4.817], [10.021, 6.177, 0.929]], "Se": [[5.587, 10.186, 1.24], [1.102, 6.646, 1.707], [8.869, 8.619, 7.667], [2.278, 1.571, 1.91], [5.061, 11.018, 12.745], [9.977, 2.545, 4.672], [8.289, 5.357, 12.762], [0.705, 9.173, 12.506], [6.586, 4.864, 7.244], [12.86, 5.827, 12.588], [0.135, 9.756, 2.908], [7.691, 8.821, 11.518], [6.388, 4.276, 4.948], [3.48, 1.359, 12.0], [13.315, 7.192, 8.916], [3.817, 8.586, 7.093], [13.362, 11.998, 7.526], [3.014, 6.394, 6.838], [3.656, 1.453, 5.472], [10.848, 13.637, 2.192], [2.12, 4.637, 10.347], [9.787, 12.7, 9.771], [3.378, 5.669, 4.628], [5.397, 3.162, 8.34], [13.032, 11.066, 9.668], [9.136, 12.077, 1.839], [1.757, 9.86, 6.858], [5.391, 0.634, 10.59], [9.979, 10.462, 6.878], [3.117, 12.091, 3.53], [5.203, 6.213, 10.778], [1.574, 1.539, 8.859], [6.487, 12.13, 5.609], [7.474, 1.218, 13.548], [6.181, 8.099, 9.828], [5.423, 11.619, 7.596], [13.544, 1.442, 12.832], [2.959, 6.5, 11.56], [7.16, 11.089, 11.714], [11.574, 6.357, 3.759], [13.098, 3.933, 6.881], [11.978, 1.696, 11.123], [10.666, 3.632, 0.945], [7.954, 6.553, 2.508], [3.199, 11.627, 9.964], [6.405, 0.886, 3.061], [10.632, 9.989, 4.66], [5.114, 4.091, 1.16], [2.156, 12.068, 0.038], [10.4, 13.641, 11.736], [13.492, 0.626, 5.044], [11.172, 7.845, 9.705], [8.561, 2.497, 9.908], [7.929, 0.465, 8.991], [6.792, 8.487, 6.288], [6.868, 9.91, 4.539], [10.079, 9.942, 1.458], [10.148, 6.306, 5.635], [3.854, 8.634, 1.462], [12.901, 10.896, 13.033], [1.084, 5.802, 3.88], [10.742, 9.957, 12.909], [12.704, 3.482, 2.058], [10.324, 5.657, 9.675]]}}, "notes_on_the_results": {"why_null": "Values of r2scan_gap_ev and hse06_gap_ev that aren't known to be sound are left out."}, "run_times": ["the first learned potential's quench at 0.5 K/ps in LAMMPS, 4 melts to a run, 4 runs (400 atoms): 4,242 to 4,495 s each on 4 vCPUs (Intel Xeon).", "the second learned potential's quench at 0.5 K/ps in LAMMPS, 16 melts to a run: 5,862 s on 16 vCPUs (AMD EPYC).", "the second learned potential's quench of small cells in LAMMPS, 6 cells to a run: 84 s on 8 vCPUs (Intel Xeon).", "r²SCAN-D3 relaxation of the atoms in the DFT code, 6 cells to a run: 443 s on 16 vCPUs (Intel Xeon).", "HSE06 single point, 6 cells to a run: 207 s on 16 vCPUs (Intel Xeon).", "r²SCAN-D3 single point, 6 cells to a run: 95 s on 16 vCPUs (Intel Xeon)."]}